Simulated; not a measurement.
{"series": "Wet etching by H₂O₂ with HF, as an oxidant, with 3 further water molecules: Si–SiH₃, with OH or F on the centre", "what_changes": "the number of F groups on the centre", "about": "These values are gathered from the members' own records, and the series may have further members that aren't given here. A pair of members is compared in the methods that have both. The methods disagree on it if two put it in opposite orders, each by more than any stated margin, and it's otherwise too close to tell if one is within that margin. Signs are counted likewise. A percentage is null where the mean size is within the margin. Agreement between methods doesn't show that they're right.", "quantities": [{"quantity": "the free-energy barrier at 25 °C, in kJ/mol, as the largest rise from the separate reactants, their complex or an intermediate", "methods_and_checks": ["Each cluster is a free molecule, whose name gives the bond that breaks after a dash, or as atoms 1 and 2 of its SMILES, and one step's rate isn't a film's etch rate. The functionals' values are def2-TZVPD single points by PySCF 2.15.1, in SMD water unless another continuum is named, on B3LYP-D4's structures, which a learned potential proposed, and with B3LYP-D4's vibrations. Any CCSD(T) is Psi4 1.11's DLPNO, with MP2's correction to the basis limit and ωB97M-V's solvation. The separate reactants are the cluster alone, and the etchant with its waters, each at 1 mol/L but for water, which is pure. Every method's barrier is along the path whose top is the lowest found by ωB97M-V, though it may start from a minimum beside that path, and every method's highest free energy is on that same path, which needn't be the lowest by the other methods. These calculations missed their check against measurements. ωB97M-V's barriers are 13 kJ/mol (17%) off on average for molecules in water, and order 49 of 53 clearly different pairs rightly, but its differences are about as far off as the measured ones are large. Against films' etch rates it's 27 kJ/mol (30%) off for Si, Ge and their compounds, and 44 (54%) too low for metals' oxides. It orders only 24 of 35 clear pairs of films rightly, and wrongly makes nitride faster than silica in dilute HF, and Ge slower than Si in H₂O₂.", "In our oxidations by peroxides, ωB97M-V is on average 14 kJ/mol (about 12% of the barrier) above CCSD(T) at 100 highest saddles whose O–O is over 1.7 Å, by up to 49, but on average level with it at 292 shorter ones. So a barrier with a long O–O is probably too high, and its choice between two mechanisms with unlike O–O lengths is unreliable.", "The products' complex is the lowest oxidised form that was found, which may lie further steps beyond the last saddle.", "The etchant's parts start together, and the cost of bringing them together from a dilute bath is left out."], "members": [{"member": "Si(OH)₃–SiH₃", "note": "Oxidation in several steps. Its zero leaves out the coming together of HF and H₂O₂ from a dilute bath, whose free energy is +10 kJ/mol by ωB97M-V at 1 mol/L, from three waters round each.", "ωB97M-V": 98.6, "PBE0-D3(BJ)": 79.5, "r²SCAN-D4": 54.5, "LC-ωPBE-D3(BJ)": 118.4, "ωB97M-V in C-PCM": 98.6}, {"member": "SiF₃–SiH₃", "note": "Oxidation in several steps. Its zero leaves out the coming together of HF and H₂O₂ from a dilute bath, whose free energy is +10 kJ/mol by ωB97M-V at 1 mol/L, from three waters round each.", "ωB97M-V": 65.3, "PBE0-D3(BJ)": 50.1, "r²SCAN-D4": 28.1, "LC-ωPBE-D3(BJ)": 81.7, "CCSD(T)": 65.3, "ωB97M-V in C-PCM": 76.3}], "agreement": {"margin": 4.0, "all methods": {"on_each_member's_sign": {"agree": 2, "disagree": 0}, "on_each_pair's_order": {"agree": 1, "disagree": 0}}, "PBE0-D3(BJ) against ωB97M-V": {"on_each_member's_sign": {"agree": 2, "disagree": 0}, "on_each_pair's_order": {"agree": 1, "disagree": 0}, "mean_difference": -17.1, "mean_absolute_difference_as_percent_of_the_mean_size": 20.9, "mean_absolute_difference_in_changes_between_members_as_percent_of_their_mean_size": 11.7}, "r²SCAN-D4 against ωB97M-V": {"on_each_member's_sign": {"agree": 2, "disagree": 0}, "on_each_pair's_order": {"agree": 1, "disagree": 0}, "mean_difference": -40.6, "mean_absolute_difference_as_percent_of_the_mean_size": 49.6, "mean_absolute_difference_in_changes_between_members_as_percent_of_their_mean_size": 20.7}, "LC-ωPBE-D3(BJ) against ωB97M-V": {"on_each_member's_sign": {"agree": 2, "disagree": 0}, "on_each_pair's_order": {"agree": 1, "disagree": 0}, "mean_difference": 18.1, "mean_absolute_difference_as_percent_of_the_mean_size": 22.1, "mean_absolute_difference_in_changes_between_members_as_percent_of_their_mean_size": 10.2}, "ωB97M-V in C-PCM against ωB97M-V": {"on_each_member's_sign": {"agree": 2, "disagree": 0}, "on_each_pair's_order": {"agree": 1, "disagree": 0}, "mean_difference": 5.5, "mean_absolute_difference_as_percent_of_the_mean_size": 6.7, "mean_absolute_difference_in_changes_between_members_as_percent_of_their_mean_size": 33.0}}}, {"quantity": "the path's highest free energy above the separate reactants at 25 °C, in kJ/mol", "methods_and_checks": ["Each cluster is a free molecule, whose name gives the bond that breaks after a dash, or as atoms 1 and 2 of its SMILES, and one step's rate isn't a film's etch rate. The functionals' values are def2-TZVPD single points by PySCF 2.15.1, in SMD water unless another continuum is named, on B3LYP-D4's structures, which a learned potential proposed, and with B3LYP-D4's vibrations. Any CCSD(T) is Psi4 1.11's DLPNO, with MP2's correction to the basis limit and ωB97M-V's solvation. The separate reactants are the cluster alone, and the etchant with its waters, each at 1 mol/L but for water, which is pure. Every method's barrier is along the path whose top is the lowest found by ωB97M-V, though it may start from a minimum beside that path, and every method's highest free energy is on that same path, which needn't be the lowest by the other methods. These calculations missed their check against measurements. ωB97M-V's barriers are 13 kJ/mol (17%) off on average for molecules in water, and order 49 of 53 clearly different pairs rightly, but its differences are about as far off as the measured ones are large. Against films' etch rates it's 27 kJ/mol (30%) off for Si, Ge and their compounds, and 44 (54%) too low for metals' oxides. It orders only 24 of 35 clear pairs of films rightly, and wrongly makes nitride faster than silica in dilute HF, and Ge slower than Si in H₂O₂.", "In our oxidations by peroxides, ωB97M-V is on average 14 kJ/mol (about 12% of the barrier) above CCSD(T) at 100 highest saddles whose O–O is over 1.7 Å, by up to 49, but on average level with it at 292 shorter ones. So a barrier with a long O–O is probably too high, and its choice between two mechanisms with unlike O–O lengths is unreliable.", "The products' complex is the lowest oxidised form that was found, which may lie further steps beyond the last saddle.", "The etchant's parts start together, and the cost of bringing them together from a dilute bath is left out."], "members": [{"member": "Si(OH)₃–SiH₃", "ωB97M-V": 98.6, "PBE0-D3(BJ)": 79.5, "r²SCAN-D4": 54.5, "LC-ωPBE-D3(BJ)": 118.4, "ωB97M-V in C-PCM": 98.6}, {"member": "SiF₃–SiH₃", "ωB97M-V": 65.3, "PBE0-D3(BJ)": 50.1, "r²SCAN-D4": 28.1, "LC-ωPBE-D3(BJ)": 81.7, "CCSD(T)": 65.3, "ωB97M-V in C-PCM": 76.3}], "agreement": {"margin": 4.0, "all methods": {"on_each_member's_sign": {"agree": 2, "disagree": 0}, "on_each_pair's_order": {"agree": 1, "disagree": 0}}, "PBE0-D3(BJ) against ωB97M-V": {"on_each_member's_sign": {"agree": 2, "disagree": 0}, "on_each_pair's_order": {"agree": 1, "disagree": 0}, "mean_difference": -17.1, "mean_absolute_difference_as_percent_of_the_mean_size": 20.9, "mean_absolute_difference_in_changes_between_members_as_percent_of_their_mean_size": 11.7}, "r²SCAN-D4 against ωB97M-V": {"on_each_member's_sign": {"agree": 2, "disagree": 0}, "on_each_pair's_order": {"agree": 1, "disagree": 0}, "mean_difference": -40.6, "mean_absolute_difference_as_percent_of_the_mean_size": 49.6, "mean_absolute_difference_in_changes_between_members_as_percent_of_their_mean_size": 20.7}, "LC-ωPBE-D3(BJ) against ωB97M-V": {"on_each_member's_sign": {"agree": 2, "disagree": 0}, "on_each_pair's_order": {"agree": 1, "disagree": 0}, "mean_difference": 18.1, "mean_absolute_difference_as_percent_of_the_mean_size": 22.1, "mean_absolute_difference_in_changes_between_members_as_percent_of_their_mean_size": 10.2}, "ωB97M-V in C-PCM against ωB97M-V": {"on_each_member's_sign": {"agree": 2, "disagree": 0}, "on_each_pair's_order": {"agree": 1, "disagree": 0}, "mean_difference": 5.5, "mean_absolute_difference_as_percent_of_the_mean_size": 6.7, "mean_absolute_difference_in_changes_between_members_as_percent_of_their_mean_size": 33.0}}}]}